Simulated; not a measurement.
{"material": "amorphous Si₆₄La₂₉Ti₇ oxide", "family": "silicate, aluminate and oxynitride glasses", "design": {"Al": 0, "Mg": 0, "Sr": 0, "La": 29, "Y": 0, "Sc": 0, "Ta": 0, "Ti": 7, "nitrogen": 0}, "nominal_atomic_percent": {"Si": 22.42, "La": 10.16, "Ti": 2.45, "O": 64.97}, "method": "One small cell of this glass, which a learned potential quenched from the melt. r²SCAN in the DFT code relaxed the atoms without spin, in a cell whose volume the potential had set, and HSE06 was run on the result. A gap lies between a cell's highest filled and lowest empty levels at Γ, so tail and defect states count. The formation energy is from the elements' crystals and O₂ and N₂ molecules, with no correction. The quench is many orders of magnitude faster than any real melt's, and the glass has no hydrogen or pores, so a deposited film may be denser or lighter. This composition may crystallise or unmix when it is really melted.", "check_against_measurements": "None of these values has been checked against measurements.", "atoms_in_the_cell": {"La": 8, "O": 52, "Si": 18, "Ti": 2}, "shows_crystalline_order": false, "formation_energy_ev_per_atom": -3.182, "r2scan_gap_ev": 4.201, "hse06_gap_ev": 5.557, "relaxation": {"converged": true, "steps": 14, "energy_change_ev": -0.205, "largest_force_left_ev_per_angstrom": 0.032}, "structure_from_the_learned_potential": {"cubic_cell_side_angstrom": 10.595, "positions_angstrom": {"La": [[10.504, 9.292, 3.913], [2.008, 7.865, 0.766], [0.324, 7.104, 7.044], [1.127, 2.473, 4.581], [1.607, 0.961, 1.283], [7.995, 3.678, 7.352], [7.35, 10.565, 8.64], [3.52, 9.848, 7.686]], "O": [[8.995, 2.775, 1.202], [7.107, 1.927, 6.123], [10.295, 3.27, 7.246], [10.269, 1.09, 2.856], [5.639, 5.544, 6.681], [1.042, 9.311, 7.4], [3.18, 9.764, 5.412], [7.519, 9.988, 5.302], [8.419, 5.621, 2.648], [1.994, 4.589, 4.889], [9.148, 3.241, 3.778], [8.038, 2.386, 9.301], [3.931, 5.276, 8.716], [6.684, 7.45, 1.858], [1.968, 9.391, 2.684], [3.322, 10.329, 0.212], [3.741, 4.379, 2.298], [4.163, 7.689, 7.616], [5.79, 3.11, 3.294], [1.887, 3.754, 8.678], [5.269, 0.817, 9.451], [0.264, 0.456, 5.526], [6.198, 6.548, 8.99], [4.808, 9.064, 2.886], [0.08, 2.296, 9.836], [1.326, 7.274, 4.897], [1.386, 1.3, 7.742], [1.534, 5.883, 2.605], [6.741, 7.465, 5.186], [8.733, 8.642, 9.824], [7.536, 8.418, 7.539], [1.557, 6.513, 8.969], [8.911, 6.0, 7.945], [5.555, 10.558, 6.851], [8.189, 6.096, 0.083], [2.288, 5.105, 0.308], [9.472, 0.324, 7.829], [5.863, 9.498, 0.511], [9.601, 8.862, 1.821], [7.569, 1.259, 2.82], [2.707, 1.191, 3.407], [6.194, 4.93, 1.493], [1.365, 3.254, 2.113], [9.293, 8.126, 5.597], [10.21, 5.443, 4.534], [7.665, 4.984, 5.112], [5.146, 1.2, 1.583], [8.969, 0.405, 0.159], [5.366, 5.574, 3.979], [5.462, 0.731, 4.256], [4.154, 7.465, 0.89], [0.606, 9.626, 10.564]], "Si": [[2.416, 5.175, 9.267], [0.292, 0.137, 7.128], [8.844, 4.844, 3.96], [5.26, 4.52, 2.742], [7.759, 8.498, 5.937], [9.144, 2.0, 10.382], [4.881, 0.21, 0.279], [7.382, 6.053, 1.459], [8.977, 2.039, 2.653], [5.345, 8.31, 1.557], [6.283, 5.934, 5.238], [0.718, 2.694, 8.343], [6.4, 0.567, 5.635], [1.218, 5.823, 4.246], [2.224, 4.565, 1.837], [9.617, 9.457, 0.336], [5.976, 1.563, 2.933], [4.936, 6.346, 7.993]], "Ti": [[7.958, 7.031, 9.076], [3.463, 10.095, 3.727]]}}, "structure_relaxed_by_dft": {"cubic_cell_side_angstrom": 10.595, "positions_angstrom": {"La": [[10.368, 9.28, 3.916], [2.028, 7.871, 0.801], [0.374, 7.163, 7.112], [1.279, 2.382, 4.564], [1.577, 0.987, 1.208], [7.919, 3.734, 7.415], [7.366, 10.578, 8.628], [3.57, 9.861, 7.644]], "O": [[9.059, 2.77, 1.207], [7.168, 1.888, 6.246], [10.165, 3.342, 7.309], [10.323, 1.087, 2.884], [5.566, 5.521, 6.598], [1.085, 9.368, 7.423], [3.079, 9.981, 5.385], [7.575, 9.976, 5.332], [8.302, 5.514, 2.618], [1.903, 4.58, 4.921], [9.155, 3.232, 3.798], [8.004, 2.399, 9.334], [3.916, 5.235, 8.67], [6.699, 7.467, 1.941], [1.879, 9.358, 2.724], [3.329, 10.31, 0.359], [3.721, 4.263, 2.397], [4.217, 7.687, 7.678], [5.942, 3.141, 3.187], [1.802, 3.819, 8.649], [5.194, 0.68, 9.422], [0.224, 0.44, 5.509], [6.248, 6.353, 8.91], [4.783, 9.099, 2.92], [0.067, 2.281, 9.811], [1.301, 7.285, 4.91], [1.356, 1.399, 7.657], [1.59, 5.899, 2.616], [6.717, 7.473, 5.183], [8.795, 8.653, 9.763], [7.431, 8.407, 7.567], [1.61, 6.542, 9.066], [8.957, 6.068, 7.99], [5.567, 10.541, 6.805], [8.167, 6.151, 0.097], [2.373, 5.007, 0.327], [9.491, 0.323, 7.842], [5.859, 9.436, 0.514], [9.589, 8.857, 1.782], [7.661, 1.221, 2.81], [2.796, 1.185, 3.252], [6.072, 5.009, 1.382], [1.333, 3.267, 2.154], [9.269, 8.088, 5.682], [10.159, 5.523, 4.429], [7.667, 4.991, 5.133], [5.27, 1.181, 1.546], [8.97, 0.41, 0.158], [5.388, 5.575, 3.917], [5.566, 0.814, 4.259], [4.168, 7.434, 0.973], [0.629, 9.66, 10.556]], "Si": [[2.427, 5.171, 9.295], [0.292, 0.164, 7.112], [8.811, 4.825, 3.946], [5.264, 4.515, 2.688], [7.733, 8.473, 5.981], [9.138, 2.003, 10.377], [4.893, 0.152, 0.301], [7.32, 6.062, 1.442], [9.043, 2.045, 2.661], [5.351, 8.309, 1.625], [6.28, 5.936, 5.198], [0.648, 2.74, 8.321], [6.46, 0.573, 5.632], [1.186, 5.834, 4.246], [2.231, 4.548, 1.872], [9.642, 9.465, 0.302], [6.073, 1.562, 2.897], [4.939, 6.297, 7.966]], "Ti": [[7.947, 7.044, 9.061], [3.358, 10.068, 3.676]]}}, "run_times": ["a learned potential's quench at 7 K/ps in LAMMPS, 4 melts to a run, 4 runs (397 to 402 atoms): 3,410 to 3,526 s each on 4 vCPUs (AMD EPYC).", "a learned potential's quench of 6 small cells in LAMMPS (80 atoms): 192 s on 4 vCPUs (AMD EPYC).", "r²SCAN relaxation, 6 runs (80 atoms): 50 to 160 s each on 16 vCPUs (AMD EPYC, Intel Xeon).", "r²SCAN single point, 6 runs (80 atoms): 8 to 12 s each on 16 vCPUs (AMD EPYC, Intel Xeon).", "HSE06 single point, 6 runs (80 atoms): 18 to 43 s each on 16 vCPUs (AMD EPYC, Intel Xeon)."]}